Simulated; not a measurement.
{"property": "the binding of an adsorbed atom to a step, and its effect on the step's energy", "crystal": "fcc Al", "terrace": "(111)", "step": "the B step (close-packed, with a triangular microfacet)", "guest": "F", "series": ["Adsorbed atoms at the B step (close-packed, with a triangular microfacet) on Al(111), by the guest", "F adsorbed at steps, by the surface and its step"], "method": "Plane-wave PAW DFT in VASP 6.6.1, in r²SCAN+rVV10, PBEsol and RPBE, with the datasets F and Al (made for PBE), a cutoff of 400 eV and 0.3 eV of first-order Methfessel–Paxton smearing, from which the energies are extrapolated to none. In rVV10, b is 11.95. PBEsol relaxed the atoms, keeping their symmetry, until no force passed 0.020 eV/Å, with rough real-space projectors and 8 k-points in the whole zone. Each method's energy is a single point on that structure, stretched to the method's own bulk lattice, on 48 k-points in PBEsol and as dense a mesh in the others. The runs have no spin. There is no spin–orbit, zero-point or thermal term. No reconstruction was tried, though some real faces and edges have one. The slab is a (332) vicinal face of 81 atoms, about 5 layers thick with its lowest 39 atoms held, whose terraces are 13.1 Å wide. It has one guest in each 8.5 Å along the steps. The k-mesh is about 1.7 times as dense each way as our usual one. All sites share that cell and k-mesh, and the single points have a dipole correction. RPBE's lattice gives it another mesh, of 42 points, so part of its difference from PBEsol may come from that.", "definitions": "The guest was relaxed from 4 hollow, bridge and top sites in the terrace's middle, and from 7 at the step: the hollows beside its edge or its foot, which is the lower terrace's first bare row, and the edge's bridges and tops. Starts that ended alike are listed once, and one that slid to a repeat of a terrace's site nearer to a step is left out, though it can lie lower. Up to three sites at each place, within 0.15 eV of its lowest, then had each method's single point. No vibrations were calculated, so some sites may be saddles. Sites under the surface, at kinks or in place of a host's atom weren't tried, and may lie lower. The binding is the lowest energy in the terrace's middle less the lowest at the step, so a positive one means that the guest gathers at steps. The ratio of occupancies is the Boltzmann factor of that alone, for dilute guests in equilibrium. The change in the step's energy is for moving one guest from the terraces to each 8.5 Å of step. Distances are PBEsol's, with the edge and the terrace's plane taken at the unrelaxed sites, and neighbours' coordinates are along the step, across it towards the lower terrace, and up from the terrace. A change in the work function is from the clean slab's, is converged only to about 0.04 eV, and is left out where a run's density hadn't settled enough for that.", "known_errors": "This method missed our check against 30 observations of whether a guest gathers at steps, which asked it to beat always guessing steps. The sign of r²SCAN+rVV10's binding was right in 27 of the 29 that it was run on, and PBEsol's and RPBE's in 28 of 30, exactly as many as by that guess. Every wrong sign was that of a binding within about 0.06 eV of zero, and r²SCAN+rVV10's for Fe in Pt compared unlike magnetic states. The test is weak: only two of the observed guests stay on terraces, several were seen as rows and not as single atoms, and it doesn't test the binding's size. Those counts are for our usual k-mesh. On a denser one, r²SCAN+rVV10's binding of S on Cu(100) goes from just under zero to 0.02 eV, which makes that sign wrong too. The cell's size is the largest numerical error that we found. In PBEsol tests of guests on Cu, Mo and Ru, terraces about 1.5 times as wide moved the binding by 0.01 to 0.12 eV, which is 5 to 40% of those over 0.1 eV. From five to seven layers, that of Cu in Mo ranged from 0.30 to 0.35 eV. From five to eight, that of In in Cu fell from 0.13 to 0.09 eV, though on a denser k-mesh only from 0.11 to 0.10. Denser meshes moved four guests' bindings by at most 0.02 eV (17%), but that of S on a thinner slab of Cu(100) from 0.03 to 0.06 eV. For 40 guests on Cu and Ag that we chose for their sensitivity to the mesh, one 1.4 times as dense each way as our usual one moved the bindings by a median of 0.03 eV and by at most 0.05 eV, and those over 0.1 eV by 4 to 30%. On Al, a mesh 1.7 times as dense each way as our usual one moved them by up to 0.05 eV, which took that of Ag from 0.25 to 0.20 eV (20%). Relaxing in each method moved those of In and O on Cu, which have no spin, by under 0.01 eV (5%). In r²SCAN+rVV10 it lowered that of Mo in Cu, whose moment differs between methods, by 0.03 eV (19%). Randomly moved starts found no lower site in four cases.", "binding_to_the_step_eV": {"r²SCAN+rVV10": 0.4, "PBEsol": 0.37, "RPBE": 0.35}, "agreement": "The methods agree on its sign, and their range is 12% of their mean.", "lowest_at_the_step": {"r²SCAN+rVV10": "site 4", "PBEsol": "site 4", "RPBE": "site 4"}, "check_of_the_k_mesh": "On the relaxations' mesh, which is about 2.6 times as coarse each way, PBEsol's binding changes by -8 meV (2%), and its energies relative to the terrace by up to 47 meV.", "log10_of_the_ratio_of_the_best_step_site's_occupancy_to_the_best_terrace_site's": {"25 °C": {"r²SCAN+rVV10": 6.8, "PBEsol": 6.2, "RPBE": 6.0}, "200 °C": {"r²SCAN+rVV10": 4.3, "PBEsol": 3.9, "RPBE": 3.8}, "400 °C": {"r²SCAN+rVV10": 3.0, "PBEsol": 2.7, "RPBE": 2.7}}, "change_in_the_step's_energy_at_this_coverage_meV_per_ang": {"r²SCAN+rVV10": -47, "PBEsol": -43, "RPBE": -41}, "clean_step_energy_from_thicker_slabs_meV_per_ang": {"r²SCAN+rVV10": 96, "PBEsol": 90, "RPBE": 73}, "sites": [{"site": 1, "place": "on the terrace", "nearest_atoms": "1 Al of the terrace at 1.69 Å", "above_the_terrace's_plane_ang": 2.27, "energy_relative_to_the_lowest_on_the_terrace_eV": {"r²SCAN+rVV10": 0.0, "PBEsol": 0.0, "RPBE": 0.0}, "neighbours_from_the_guest_ang": ["Al 0.00 -0.05 -1.69"]}, {"site": 2, "place": "on the terrace", "nearest_atoms": "2 Al of the terrace at 1.93 Å", "above_the_terrace's_plane_ang": 1.43, "energy_relative_to_the_lowest_on_the_terrace_eV": {"r²SCAN+rVV10": 0.12, "PBEsol": 0.1, "RPBE": 0.27}, "change_in_the_work_function_eV": {"PBEsol": 0.03}}, {"site": 3, "place": "on the terrace, in an fcc hollow", "nearest_atoms": "3 Al of the terrace at 1.91 to 2.19 Å", "above_the_terrace's_plane_ang": 1.21, "energy_above_this_place's_lowest_in_the_relaxations_eV": {"PBEsol": 0.21}}, {"site": 4, "place": "at the step", "nearest_atoms": "1 Al of the edge at 1.69 Å", "beyond_the_edge_ang": 0.8, "above_the_edge_ang": 1.46, "energy_relative_to_the_lowest_on_the_terrace_eV": {"r²SCAN+rVV10": -0.4, "PBEsol": -0.37, "RPBE": -0.35}, "change_in_the_work_function_eV": {"PBEsol": 0.44}, "neighbours_from_the_guest_ang": ["Al 0.00 -0.94 -1.40"]}, {"site": 5, "place": "at the step", "nearest_atoms": "2 Al of the edge at 1.91 Å", "beyond_the_edge_ang": 0.51, "above_the_edge_ang": 0.98, "energy_relative_to_the_lowest_on_the_terrace_eV": {"r²SCAN+rVV10": -0.29, "PBEsol": -0.27, "RPBE": -0.12}, "change_in_the_work_function_eV": {"PBEsol": 0.01}}], "clean_slab_in_PBEsol": {"work_function_eV": 4.13, "atom_of_the_terrace": {"neighbours_within_3.4_ang": 9}, "atom_of_the_foot": {"neighbours_within_3.4_ang": 11}, "atom_of_the_edge": {"neighbours_within_3.4_ang": 7}}, "bulk_lattices_ang": {"r²SCAN+rVV10": {"a": 3.982}, "PBEsol": {"a": 4.017}, "RPBE": {"a": 4.06}}, "run_times": ["r²SCAN+rVV10 fit of a bulk lattice, in VASP (1 atoms): 104 s on 16 vCPUs (AMD EPYC).", "PBEsol fit of a bulk lattice, in VASP (1 atoms): 15 s on 16 vCPUs (AMD EPYC).", "RPBE fit of a bulk lattice, in VASP (1 atoms): 18 s on 16 vCPUs (AMD EPYC).", "PBEsol relaxation of a slab, in VASP (27 atoms): 126 s on 16 vCPUs (AMD EPYC).", "PBEsol relaxation of a slab, in VASP, which ended unfinished, 12 runs (82 atoms): 408 to 1,212 s each on 32 vCPUs (AMD EPYC).", "PBEsol single point of a slab, in VASP, 6 runs (81 to 82 atoms): 415 to 940 s each on 32 vCPUs (AMD EPYC, Intel Xeon).", "PBEsol relaxation of a slab, in VASP, 11 runs (82 atoms): 163 to 2,035 s each on 32 vCPUs (AMD EPYC, Intel Xeon).", "r²SCAN+rVV10 single point of a slab, in VASP, 4 runs (82 atoms): 1,171 to 2,572 s each on 32 vCPUs (AMD EPYC, Intel Xeon).", "RPBE single point of a slab, in VASP, 4 runs (82 atoms): 510 to 995 s each on 32 vCPUs (AMD EPYC, Intel Xeon)."]}